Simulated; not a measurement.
{"formula": "KGdO2", "space_group": "P6_3/mmc", "property": "magnetic ground state among collinear orders", "method": {"name": "r²SCAN", "program": "dft", "known_error": "On compounds whose moments are Gd's in our tests, it told rightly whether a magnet has a net moment or is an antiferromagnet in 74 of 88, and gave a net moment to 14 of the 68 antiferromagnets. Its competing phases and elements may have used any of our builds. Put on one zero, their energies agreed within 0.13 meV per atom in nine of ten, but about one magnetic run in fifty ended in another state."}, "notes": ["The moments are spins alone, and a site's is that within a sphere whose radius is about 0.4 of its atom's shortest bond.", "The gap in r²SCAN is typically 20 to 30% too narrow, by our tests.", "The nearest spins form triangles, whose three spins can't all be opposed. So a non-collinear order, which this search leaves out, may be lower."], "caution": "Some of these results are doubtful; see the notes after them.", "values": {"magnetic_order": "antiferromagnetic", "kind_of_order_is_decided_in_this_method": true, "net_moment_μB_per_formula_unit": 0.0, "site_moments_μB": {"Gd": [6.86, -6.86]}, "list_of_orders": [{"order": "the ground state's order (spins opposed in 2/3 of the Gd–Gd pairs at 3.51 Å, 2/3 at 6.08 Å and all at 6.23 Å)", "energy_meV_per_magnetic_atom": -4.4}, {"order": "spins opposed in 2/3 of the Gd–Gd pairs at 3.51 Å, 2/3 at 6.08 Å and half at 6.23 Å", "energy_meV_per_magnetic_atom": -4.4}, {"order": "spins opposed in 2/3 of the Gd–Gd pairs at 3.51 Å, 2/3 at 6.08 Å and none at 6.23 Å", "energy_meV_per_magnetic_atom": -4.4}, {"order": "spins opposed in 2/3 of the Gd–Gd pairs at 3.51 Å, 1/3 at 6.08 Å and all at 6.23 Å", "energy_meV_per_magnetic_atom": -4.4}, {"order": "parallel spins", "energy_meV_per_magnetic_atom": 0}]}, "structure": {"cell": {"a": 3.511, "c": 12.467}, "sites": [["K", "2c", "1/3", "2/3", 0.25], ["Gd", "2a", 0, 0, 0], ["O", "4f", "1/3", "2/3", 0.5943]], "relaxed_in": "r²SCAN", "starting_structure": "a guess, made by putting other elements into another crystal's structure, and relaxing or resizing it with learned potentials"}, "ground_state": {"method": "r²SCAN", "program": "dft", "energy_above_hull_meV_per_atom": 0}, "notes_on_the_results": {"notes": ["By their coarse meshes of k-points, the list's energies can be several meV off.", "Spins are opposed in 2/3 of the Gd–Gd pairs at 3.51 Å. The spins form alternating (102) layers, 2.7 Å apart.", "This is the lowest state found from eight collinear starts. The list's distances and energies, per Gd, are from rougher runs with fewer k-points, on the structure relaxed from parallel spins. With the full k-points, and relaxed only where that promised a gain, this state lies 4.4 meV per Gd below parallel spins. Relaxing this order promised next to no gain, so its structure is the one to which the parallel start relaxed. The list leaves out further states, from −4.4 up."]}}